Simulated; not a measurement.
{"formula": "YNi2In3", "space_group": "P6/mmm", "property": "Bader charges", "method": {"name": "r²SCAN, with Bader's analysis of the density", "program": "our DFT code", "known_error": "In our tests on over 100 crystals, our DFT code's and VASP's mean charges of an element differed by 0.01 e in the median, and by about 0.3 e at most, in perchlorates, where our DFT code's match a calculation with all the electrons."}, "notes": ["A Bader charge is not an oxidation state: in a salt it's usually smaller, and in an alloy it also counts how the atoms share the space.", "Our own script averages the atoms' charges, and gives any maximum of the density on a bond between two like atoms of a non-metal or metalloid to those atoms.", "Electrons between the atoms, as in an electride, count as an atom's unless the density has a maximum there."], "caution": "The crystal's structure or ground state is in some doubt; see the notes after the results.", "values": {"mean_charges_e": {"Y": 1.66, "Ni": -0.58, "In": -0.16}, "mean_basin_volumes_Å3": {"Y": 18.2, "Ni": 16.6, "In": 21.8}}, "structure": {"cell": {"a": 5.72, "c": 4.119}, "sites": [["Y", "1a", 0, 0, 0], ["Ni", "2c", "1/3", "2/3", 0], ["In", "3g", 0.5, 0, 0.5]], "relaxed_in": "r²SCAN", "starting_structure": "a guess, made by putting other elements into a structure that a learned potential had relaxed, and scaling its cell"}, "ground_state": {"method": "r²SCAN", "program": "our DFT code", "energy_above_hull_meV_per_atom": 142, "magnetic_order": "none"}, "notes_on_the_results": {"notes": ["The remaining notes are on the crystal's structure and ground state.", "Another structure of this formula, one built by analogy with a form of YNi₂Al₃, in space group P6/mmm too but with its atoms arranged differently, lies 59 meV per atom below the crystal."]}, "run_times": {"this_property": ["Our DFT code, r²SCAN single point with Bader charges (6 atoms, 972 k-points): 18 s on 4 vCPUs (AMD EPYC)."]}}